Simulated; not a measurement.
{"formula": "Ti6AlP2", "space_group": "P-62m", "property": "Bader charges", "method": {"name": "r²SCAN, with Bader's analysis of the density", "program": "our DFT code", "known_error": "In our tests on over 100 crystals, our DFT code's and VASP's mean charges of an element differed by 0.01 e in the median, and by about 0.3 e at most, in perchlorates, where our DFT code's match a calculation with all the electrons."}, "notes": ["Sites are numbered by element in the order of the structure's list, and are given only where an element's atoms differ by 0.05 e or more.", "A Bader charge is not an oxidation state: in a salt it's usually smaller, and in an alloy it also counts how the atoms share the space.", "Our own script averages the atoms' charges, and gives any maximum of the density on a bond between two like atoms of a non-metal or metalloid to those atoms.", "Electrons between the atoms, as in an electride, count as an atom's unless the density has a maximum there."], "structure": {"cell": {"a": 6.736, "c": 3.548}, "sites": [["Ti", "3f", 0.4151, 0, 0], ["Ti", "3g", 0.7365, 0, 0.5], ["Al", "1a", 0, 0, 0], ["P", "2d", "1/3", "2/3", 0.5]], "relaxed_in": "r²SCAN", "starting_structure": "a guess, made by putting other elements into a known structure and scaling its cell"}, "values": {"mean_charges_e": {"Ti": 0.97, "Al": -1.73, "P": -2.04}, "charges_of_unlike_sites_e": {"Ti1": 1.03, "Ti2": 0.9}, "mean_basin_volumes_Å3": {"Ti": 12.2, "Al": 21.1, "P": 22.5}}, "ground_state": {"method": "r²SCAN", "program": "our DFT code", "energy_above_hull_meV_per_atom": 89, "magnetic_order": "none"}, "run_times": {"this_property": ["Our DFT code, r²SCAN single point with Bader charges (9 atoms, 896 k-points): 48 s on 4 vCPUs (AMD EPYC)."]}}